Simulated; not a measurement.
{"series": "Paramagnetic pairs with an interstitial H in zinc-blende GaAs, at the charge 0", "what_changes": "its partner (a small v is a vacancy)", "about": "These values are gathered from the members' own records, and the series may have further members that aren't given here. A pair of members is compared in the methods that have both. The methods disagree on it if two put it in opposite orders, each by more than any stated margin, and it's otherwise too close to tell if one is within that margin. Signs are counted likewise. A percentage is null where the mean size is within the margin. Agreement between methods doesn't show that they're right.", "quantities": [{"quantity": "the principal hyperfine coupling of ⁷⁵As, for the shell and along the axis where it's largest in HSE06, in MHz", "methods_and_checks": ["These are calculated by DFT in VASP, in HSE06, a dielectric-dependent PBE0, r²SCAN and PBEsol, all at HSE06's static structure, with no spin–orbit coupling. Even in the hybrids, a small isotropic part can be off by tens of per cent or more for that reason, as each record's tests on radicals show. Each cell has one k-point. For the same spin density a coupling goes as 1/S. Against measured couplings, HSE06's median error in size was 7% for nuclei other than transition-metal guests' own, which passed our check, and 39% for those, which missed it: d³ and d⁵ ions were too small, and the d⁷ and d⁸ ions of Co, Ni and Cu too large."], "members": [{"member": "As_Ga, S = 1/2", "note": "never the lowest charge", "HSE06": 2679.0, "DD-PBE0": 2455.0, "r²SCAN": 2581.0, "PBEsol": 2258.0}, {"member": "B_Ga, S = 1/2", "HSE06": 660.0, "DD-PBE0": 571.0, "r²SCAN": 642.0, "PBEsol": 534.0}, {"member": "Ga_As, S = 1/2", "HSE06": 87.3, "DD-PBE0": 77.6, "r²SCAN": 94.1, "PBEsol": 72.3}, {"member": "N_As, S = 1/2", "HSE06": 97.1, "DD-PBE0": 88.4, "r²SCAN": 104.0, "PBEsol": 78.7}, {"member": "v_Ga, S = 1", "note": "another state is close", "HSE06": 307.0, "DD-PBE0": 235.0, "r²SCAN": 265.0, "PBEsol": 190.0}], "agreement": {"margin": 1.0, "all methods": {"on_each_member's_sign": {"agree": 5, "disagree": 0}, "on_each_pair's_order": {"agree": 10, "disagree": 0}}, "DD-PBE0 against HSE06": {"on_each_member's_sign": {"agree": 5, "disagree": 0}, "on_each_pair's_order": {"agree": 10, "disagree": 0}, "mean_difference": -80.7, "mean_absolute_difference_as_percent_of_the_mean_size": 10.5, "mean_absolute_difference_in_changes_between_members_as_percent_of_their_mean_size": 8.9}, "r²SCAN against HSE06": {"on_each_member's_sign": {"agree": 5, "disagree": 0}, "on_each_pair's_order": {"agree": 10, "disagree": 0}, "mean_difference": -28.9, "mean_absolute_difference_as_percent_of_the_mean_size": 4.5, "mean_absolute_difference_in_changes_between_members_as_percent_of_their_mean_size": 4.5}, "PBEsol against HSE06": {"on_each_member's_sign": {"agree": 5, "disagree": 0}, "on_each_pair's_order": {"agree": 10, "disagree": 0}, "mean_difference": -139.0, "mean_absolute_difference_as_percent_of_the_mean_size": 18.2, "mean_absolute_difference_in_changes_between_members_as_percent_of_their_mean_size": 16.0}}}, {"quantity": "the principal hyperfine coupling of ⁶⁹Ga, for the shell and along the axis where it's largest in HSE06, in MHz", "methods_and_checks": ["These are calculated by DFT in VASP, in HSE06, a dielectric-dependent PBE0, r²SCAN and PBEsol, all at HSE06's static structure, with no spin–orbit coupling. Even in the hybrids, a small isotropic part can be off by tens of per cent or more for that reason, as each record's tests on radicals show. Each cell has one k-point. For the same spin density a coupling goes as 1/S. Against measured couplings, HSE06's median error in size was 7% for nuclei other than transition-metal guests' own, which passed our check, and 39% for those, which missed it: d³ and d⁵ ions were too small, and the d⁷ and d⁸ ions of Co, Ni and Cu too large."], "members": [{"member": "As_Ga, S = 1/2", "note": "never the lowest charge. In PBEsol this coupling differs between the one k-point and a mesh by 30% of the larger.", "HSE06": 37.9, "DD-PBE0": 42.8, "r²SCAN": 40.8, "PBEsol": 49.0}, {"member": "B_Ga, S = 1/2", "HSE06": -55.4, "DD-PBE0": -45.5, "r²SCAN": -44.7, "PBEsol": -36.0}, {"member": "Ga_As, S = 1/2", "HSE06": 456.0, "DD-PBE0": 395.0, "r²SCAN": 393.0, "PBEsol": 350.0}, {"member": "N_As, S = 1/2", "HSE06": 1428.0, "DD-PBE0": 1250.0, "r²SCAN": 1362.0, "PBEsol": 1077.0}, {"member": "v_Ga, S = 1", "note": "another state is close. In PBEsol this coupling differs between the one k-point and a mesh by 14% of the larger.", "HSE06": -30.3, "DD-PBE0": -22.6, "r²SCAN": -24.2, "PBEsol": -14.3}], "agreement": {"margin": 1.0, "all methods": {"on_each_member's_sign": {"agree": 5, "disagree": 0}, "on_each_pair's_order": {"agree": 10, "disagree": 0}}, "DD-PBE0 against HSE06": {"on_each_member's_sign": {"agree": 5, "disagree": 0}, "on_each_pair's_order": {"agree": 10, "disagree": 0}, "mean_difference": -43.3, "mean_absolute_difference_as_percent_of_the_mean_size": 13.0, "mean_absolute_difference_in_changes_between_members_as_percent_of_their_mean_size": 12.9}, "r²SCAN against HSE06": {"on_each_member's_sign": {"agree": 5, "disagree": 0}, "on_each_pair's_order": {"agree": 10, "disagree": 0}, "mean_difference": -21.9, "mean_absolute_difference_as_percent_of_the_mean_size": 7.4, "mean_absolute_difference_in_changes_between_members_as_percent_of_their_mean_size": 6.4}, "PBEsol against HSE06": {"on_each_member's_sign": {"agree": 5, "disagree": 0}, "on_each_pair's_order": {"agree": 10, "disagree": 0}, "mean_difference": -82.1, "mean_absolute_difference_as_percent_of_the_mean_size": 25.1, "mean_absolute_difference_in_changes_between_members_as_percent_of_their_mean_size": 25.0}}}]}